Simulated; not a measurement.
{"formula": "FrTbZnSe3", "space_group": "Cmcm", "property": "effective masses", "method": {"name": "r²SCAN+rVV10 without spin–orbit coupling or phonons, as the bare bands' conductivity masses, averaged over each edge's carriers at 300 K", "program": "Our DFT code and BoltzTraP2 26.3.1", "known_error": "We have no test with 4f electrons in the core, and in our tests against HSE06 with spin–orbit coupling, r²SCAN's mean masses were 8% off for the electrons of 12 semiconductors and 13% off for the holes of nine, which were mostly too light."}, "notes": ["A carrier's mass is the harmonic mean over directions.", "The distance to the next band is the least at one k-point, among the states within 0.1 eV of the edge.", "Spin–orbit coupling on its heavy atoms can change the masses markedly.", "Real 4f levels, which are left out, can lie within the gap, and then take the place of a band edge.", "The remaining notes are on the crystal's structure and ground state.", "Nearly all the compounds of Fr from which the hull is built are copies of like elements' compounds, so a missing competing phase is likelier than usual.", "Tb is calculated as trivalent, with its 4f electrons held in the core, so their moment and levels are left out. Its PAW file is pslibrary's, regenerated with an added f projector that was set by agreement with VASP.", "The gap in r²SCAN+rVV10 is usually too narrow, but the 4f levels that are left out, above all Pr's and Tb's, can really lie inside a wide gap, and make the real one narrower still.", "With spin–orbit coupling a gap in r²SCAN+rVV10 is usually too narrow, so it needn't be nearer the real one than the gap without.", "The ground state's values with spin–orbit coupling are our DFT code's without it, plus the changes that VASP finds in r²SCAN, since our DFT code can't add it with our PAW files that hold 4f electrons in the core."], "caution": "The crystal's structure or ground state is in some doubt; see the notes after the results.", "values": {"electron_mass_mₑ": 0.49, "electron_masses_by_direction_mₑ": {"along a": 0.28, "along c": 0.63, "along b": 1.1}, "electron_density_of_states_mass_mₑ": 0.56, "effective_density_of_conduction_states_at_300_K_per_cm3": 1.1e+19, "conduction_bottom_at": "Γ", "distance_to_the_next_conduction_band_eV": 0.34, "hole_mass_mₑ": 0.69, "hole_masses_by_direction_mₑ": {"along a": 0.27, "along c": 2.2, "along b": 5.5}, "hole_density_of_states_mass_mₑ": 1.3, "effective_density_of_valence_states_at_300_K_per_cm3": 3.5e+19, "valence_top_at": "Γ", "distance_to_the_next_valence_band_eV": 0.05}, "structure": {"cell": {"a": 4.143, "b": 16.123, "c": 10.935}, "sites": [["Fr", "4c", 0, 0.2597, 0.25], ["Tb", "4a", 0, 0, 0], ["Zn", "4c", 0, 0.5405, 0.25], ["Se", "4c", 0, 0.9478, 0.25], ["Se", "8f", 0, 0.383, 0.5587]], "relaxed_in": "r²SCAN+rVV10", "starting_structure": "a guess, made by putting other elements into another crystal's structure, with its cell estimated from like compounds, by learned potentials and a fit to DFT's volumes"}, "ground_state": {"method": "r²SCAN+rVV10", "program": "our DFT code", "energy_above_hull_meV_per_atom": 0, "magnetic_order_without_4f_moments": "none"}, "notes_on_the_results": {"notes": ["The remaining notes are on the crystal's structure and ground state.", "The ground state's band edges weren't searched for again with spin–orbit coupling, so its gap with that may be too wide."]}, "run_times": {"this_property": ["Our DFT code, r²SCAN+rVV10 single point with band energies, 6 runs (12 atoms, 48 k-points): from 21 s (bands at 34 k-points) to 87 s (bands at 253 k-points) on 16 vCPUs (Intel Xeon), summing to 6.2 min.", "BoltzTraP2, band interpolation and Boltzmann transport (12 atoms, 6 bands, 658 irreducible k-points): 12 s on 4 vCPUs (Intel Xeon).", "Together these used 1.7 vCPU-hours."]}}